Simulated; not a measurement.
{"formula": "CsGdCr2O8", "space_group": "P-3m1", "property": "magnetic ground state among collinear orders", "method": {"name": "r²SCAN", "program": "dft", "known_error": "On compounds whose moments are Gd's in our tests, it told rightly whether a magnet has a net moment or is an antiferromagnet in 74 of 88, and gave a net moment to 14 of the 68 antiferromagnets. Its competing phases and elements may have used any of our builds. Put on one zero, their energies agreed within 0.13 meV per atom in nine of ten, but about one magnetic run in fifty ended in another state."}, "notes": ["The moments are spins alone, and a site's is that within a sphere whose radius is about 0.4 of its atom's shortest bond.", "The gap in r²SCAN is typically 20 to 30% too narrow, by our tests.", "The nearest spins form triangles, whose three spins can't all be opposed. So a non-collinear order, which this search leaves out, may be lower."], "caution": "Some of these results are doubtful; see the notes after them.", "structure": {"cell": {"a": 5.794, "c": 8.283}, "sites": [["Cs", "1a", 0, 0, 0], ["Gd", "1b", 0, 0, 0.5], ["Cr", "2d", "1/3", "2/3", 0.264], ["O", "2d", "1/3", "2/3", 0.0713], ["O", "6i", 0.1777, 0.8223, 0.3293]], "relaxed_in": "r²SCAN", "starting_structure": "a guess, made by putting other elements into another crystal's structure, and relaxing or resizing it with learned potentials"}, "values": {"magnetic_order": "antiferromagnetic", "kind_of_order_is_decided_in_this_method": false, "net_moment_μB_per_formula_unit": 0.0, "site_moments_μB": {"Gd": [6.85, -6.85]}, "list_of_orders": [{"order": "the ground state's order (spins opposed in 2/3 of the Gd–Gd pairs at 5.79 Å and none at 8.28 Å)", "energy_meV_per_magnetic_atom": -0.4}, {"order": "spins opposed in 2/3 of the Gd–Gd pairs at 5.79 Å and all at 8.28 Å", "energy_meV_per_magnetic_atom": -0.4}, {"order": "parallel spins", "energy_meV_per_magnetic_atom": 0}, {"order": "spins opposed in none of the Gd–Gd pairs at 5.79 Å and all at 8.28 Å", "energy_meV_per_magnetic_atom": 0.0}]}, "ground_state": {"method": "r²SCAN", "program": "dft", "energy_above_hull_meV_per_atom": 0}, "notes_on_the_results": {"notes": ["By their coarse meshes of k-points, the list's energies can be several meV off.", "The lowest orders that were compared lie within 1 meV per magnetic atom of each other, so in this method the crystal would order only below about 10 K, if at all, unless other pairs of spins couple more strongly.", "The magnetic order is undecided, since the lowest states are too close to rank with confidence. One of them has a net moment of 7.0 μB per formula unit, and the values are for another. Spins are opposed in 2/3 of the Gd–Gd pairs at 5.79 Å and in none at 8.28 Å. The spins form alternating (100) layers, 5.0 Å apart.", "This is the lowest state found from four collinear starts. The list's distances and energies, per Gd, are from rougher runs with fewer k-points, on the structure relaxed from parallel spins. With the full k-points, and relaxed only where that promised a gain, this state lies 0.4 meV per Gd below parallel spins. Relaxing this order promised next to no gain, so its structure is the one to which the parallel start relaxed."]}}